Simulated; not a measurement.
{"material": "Pm-3m ErMg(110) on Ia-3 Gd₂O₃(110)", "family": "metals on semiconductors and insulators", "design": {"substrate": "Gd2O3", "film": "ErMg", "fit": 1}, "method": "One abrupt interface between two stoichiometric slabs in vacuum, at 0 K, with the film strained to the substrate. Indices are on the axes of each space group's standard setting. Each crystal was relaxed beforehand in r²SCAN+rVV10 in VASP. The learned potential PET-MAD ranked its faces and endings, and with D3 chose the arrangement, and but for magnetic metals and some other magnets set the film's thinning and inner displacements and each slab's far face, which DFT holds as they are. r²SCAN+rVV10 in our DFT code (PAW, 480 eV, dipole correction) relaxed up to 6 Å on each side of the interface, and the same atoms of each slab alone, for up to three pairs of endings. The values are those of the pair with the highest work of separation less the cost of its two cuts, which is the potential's less what the bare slabs gain in DFT. Band edges are those of the unstrained bulk crystals in HSE06, plus any spin–orbit shift from r²SCAN in VASP, lined up by the atoms' potentials in each slab's middle, and followed to the interface along any field there.", "check_against_measurements": {"summary": "The barriers were compared with published measurements on 249 pairs, whatever face was measured and with a pair's two barriers related by its measured gap, and were 0.45 eV off for electrons and 0.53 for holes (root mean square), with the largest misses on wide gaps. Their differences between two substrates under one metal beat predicting none, though for electrons only narrowly without the gaps of over 5 eV, but those between two metals on one substrate didn't: they were 0.44 eV off against 0.38, though 70% of those measured at 0.2 eV or more had the right sign. The works were compared with those of 62 pairs, mostly from liquid drops on ceramics or glass and then raised by 28% (the median by which the solid metals' calculated surface energies exceed their liquids' measured surface tensions), and were 0.76 J/m² too high on average, most of all on nitrides, SiC and diamond, and their differences were worse than predicting none (1.04 against 0.54 J/m²). The dipole is unchecked. Where two metals' barriers were calculated to differ by 0.65 eV or more, the measured difference was typically a third of that, so a ranking of metals is the calculation's, and may not hold in real contacts. The 25 electron barriers that were calculated at 0.6 eV or less, with 1.5 eV or more for holes, were 0.5 eV too low on average. About a fifth of the library was added after this comparison: most of its magnets, ordered alloys and semimetals, every crystal of over 24 atoms, and those with Pr, Nd or a noble gas. Eleven electron barriers with those metals, seven of them Cr's, were then 0.77 eV off, or 0.43 without Cr on BN, which was 2.2 eV too low. Three more were stopped unfinished.", "properties": {"electron barrier": {"bar": "missed, with an error in a change of substrate of 0.63 eV, against a bar of 0.40 and 1.31 for predicting no change", "least_change_taken_as_resolved": "0.65 eV"}, "hole barrier": {"bar": "missed, with an error in a change of substrate of 0.80 eV, against a bar of 0.40 and 1.71 for predicting no change", "least_change_taken_as_resolved": "0.8 eV"}}, "failed": {"a barrier's change between two metals on one substrate": "an error of 0.44 eV, against a bar of 0.40 and 0.38 for predicting no change", "work of separation": "an error in a change of 1.04 J/m², against a bar of 0.45 and 0.54 for predicting no change"}}, "known_limit": "Against measurements of liquid metals on crystals with a gap, this method's works of separation did worse than predicting no change. They are those of ideal, clean faces, and can be many times the measured ones, above all on diamond, SiC and nitrides. Where our DFT code holds a lanthanide's 4f shell in the core, it uses pslibrary's PAW files with an added f projector. That projector was set by agreement with VASP, so a repeat in VASP isn't wholly independent.", "warnings": ["The 4f electrons of Gd and Er are held in the core, as for a trivalent atom, by pslibrary's PAW files with an added f projector that was set by agreement with VASP.", "Only those faces of Gd₂O₃ that have small cells were tried, so it may have one of lower energy.", "Nothing tests how far the two crystals would react in time, or whether this interface could be grown. Other faces, endings or oxygen contents can give very different values."], "substrate": {"formula": "Gd2O3", "space_group": "Ia-3", "lattice_lengths_A": [10.717, 10.717, 10.717], "face": "(110)", "cells_in_the_ending": 1, "outer_planes_before_relaxing": "Gd₃O₃, GdO₃ at 0.4 Å, GdO₃ at 1.9 Å, Gd₃O₂ at 2.2 Å", "on_the_relaxed_bare_face": "each element's outermost atom lies at a depth of 0.0 Å for O and 0.0 Å for Gd", "hse06_gap_eV": 5.39, "r2scan_rvv10_gap_without_spin_orbit_coupling_eV": 4.34, "spin_orbit_coupling_included": true, "bare_ionisation_energy_eV": 5.69, "bare_electron_affinity_eV": 0.29}, "film": {"formula": "ErMg", "space_group": "Pm-3m", "lattice_lengths_A": [3.749, 3.749, 3.749], "face": "(110)", "cells_in_the_ending": 1, "outer_planes_before_relaxing": "ErMg, ErMg at 2.7 Å", "on_the_relaxed_bare_face": "each element's outermost atom lies at a depth of 0.0 Å for Mg and 0.2 Å for Er", "note": "The lattice lengths are the unstrained crystal's, and the bare levels the strained film's.", "bare_work_function_eV": 3.76}, "fit": "4 cells of ErMg(110) on 1 of Gd₂O₃(110), with [1-1-2] along [1-1-1], in 81.2 Å² and 140 atoms; the film is strained by +1.1% and +1.1% in the plane and −0.4% along its normal", "values": {"electron_barrier_eV": 0.87, "hole_barrier_eV": 4.52, "work_of_separation_J_per_m2": 1.93, "shortest_distance_across_A": 2.12, "interface_dipole_eV": 2.59}, "standard_errors": {"work_of_separation_J_per_m2": 0.01, "electron_barrier_eV": 0.05, "hole_barrier_eV": 0.05, "interface_dipole_eV": 0.05}, "definitions": {"electron_barrier_eV": "The substrate's conduction edge less the Fermi level.", "hole_barrier_eV": "The Fermi level less the substrate's valence edge.", "work_of_separation_J_per_m2": "The energy to part the interface into two relaxed slabs, with the film still strained.", "shortest_distance_across_A": "The shortest distance between an atom of the substrate and one of the film.", "interface_dipole_eV": "How far joining raises the film's levels against the substrate's, from where a common vacuum level puts them.", "standard_errors": "Rough allowances for tied endings, a field in a slab, charge in r²SCAN's bands or a semimetal's gap on the k-mesh. They aren't statistical, and leave out the method's own error."}, "search": ["the learned potential PET-MAD, with D3's dispersion, relaxed 32 placings of 2 pairs of endings, and has a work of separation of 1.92 J/m² for this one", "Gd₂O₃ ends, before relaxing and in one cell of its face, in Gd₃O₃, GdO₃ at 0.4 Å, GdO₃ at 1.9 Å, Gd₃O₂ at 2.2 Å", "ErMg ends, before relaxing and in one cell of its face, in ErMg, ErMg at 2.7 Å", "the potential has no spin, and was given Y in place of Gd and Y in place of Er"], "other_endings": ["in the same DFT with Gd₂O₃ ending in GdO₃, Gd₃O₂ at 0.4 Å, O at 0.6 Å, Gd₃O₃ at 2.1 Å, which ranks 0.03 J/m² behind: electron barrier 0.76 eV, hole barrier 4.63 eV, dipole +2.49 eV and work of separation 1.90 J/m², with a bare ionisation energy of 5.90 eV for Gd₂O₃ and Er–O nearest across (its joined cell's furthest atom, of Er, moved 1.11 Å; less sure, for a field in a slab)", "another pair of endings ties with the first, in this ranking or in the potential's alone, so its values could have come first"], "bonding": "shortest distance across 2.12 Å (Er–O, the film's atom first); contacts within 1.17 times their covalent radii and 0.7 Å of both atoms' shortest: Er–O 7.4 per nm² at 2.12–2.23 Å, Mg–Gd 4.9 per nm² at 3.10–3.27 Å", "structure": {"cell_A": [[9.281, 0.0, 0.0], [-3.094, 8.75, 0.0], [0.0, 0.0, 44.8]], "symbols": "O Gd O O Gd Gd O O Gd O Gd O O O Gd Gd O O O Gd O Gd O O Gd Gd O O Gd O Gd O O O Gd Gd O O O Gd O Gd O O Gd Gd O O Gd O Gd O O O Gd Gd O O O Gd O Gd O O Gd Gd O O Gd O Gd O O O Gd Gd O O O Gd O Gd O O Gd Gd O O Gd O Gd O O O Gd Gd O O O Gd Er Mg Er Mg Er Mg Er Mg Er Mg Er Mg Er Mg Er Mg Er Mg Er Mg Er Mg Er Mg Er Mg Er Mg Er Mg Er Mg Er Mg Er Mg Er Mg Er Mg", "substrate_atoms": 100, "positions_from_the_learned_potential_A": [[0.88, 4.3, 7.11], [4.34, 0.21, 7.31], [3.85, 2.33, 7.18], [6.72, 5.98, 7.35], [1.56, 2.26, 7.49], [4.66, 6.6, 7.5], [2.48, 7.08, 7.39], [-0.64, 2.02, 7.69], [-1.24, 4.23, 7.65], [2.29, 0.02, 7.72], [1.75, 5.41, 8.81], [5.31, 7.93, 9.02], [5.32, 0.85, 9.1], [4.09, 5.29, 9.09], [4.47, 3.04, 9.19], [-1.75, 7.35, 9.1], [6.68, 3.42, 9.32], [2.13, 3.16, 9.39], [-0.47, 5.47, 9.33], [7.56, 1.28, 9.42], [-0.74, 8.64, 10.73], [4.43, 6.73, 10.86], [2.1, 6.54, 10.81], [-0.47, 2.34, 10.99], [-1.54, 4.38, 11.07], [4.63, 0.0, 11.08], [6.66, 6.42, 11.13], [4.1, 2.22, 11.31], [1.75, 2.04, 11.3], [6.93, 0.08, 11.39], [-1.35, 7.52, 12.67], [6.68, 3.27, 12.74], [4.1, 5.64, 12.76], [-0.49, 5.32, 12.84], [1.74, 5.74, 12.91], [7.93, 1.37, 12.91], [2.08, 3.5, 12.98], [0.86, 7.94, 13.06], [0.86, 0.82, 13.08], [4.45, 3.42, 13.15], [3.95, 8.74, 14.48], [7.54, 4.51, 14.57], [-2.35, 6.8, 14.58], [3.83, 1.87, 14.71], [4.64, 6.56, 14.8], [1.55, 2.19, 14.8], [-0.74, 2.5, 14.9], [2.35, 6.32, 15.03], [1.74, 8.61, 15.04], [5.33, 4.38, 15.12], [7.93, 0.96, 16.46], [2.24, 3.55, 16.53], [-0.86, 5.19, 16.54], [1.01, 0.88, 16.63], [-1.74, 7.38, 16.7], [4.45, 3.01, 16.7], [0.49, 7.81, 16.77], [5.18, 7.49, 16.85], [5.7, 1.11, 16.86], [1.35, 5.61, 16.94], [5.45, 4.3, 18.27], [1.35, 2.32, 18.36], [8.27, 2.14, 18.37], [2.6, 6.7, 18.5], [4.64, 0.0, 18.59], [-1.55, 4.38, 18.59], [3.58, 2.05, 18.69], [-2.08, 6.61, 18.82], [4.83, 6.43, 18.83], [0.74, 4.45, 18.91], [4.84, 3.14, 20.18], [0.49, 7.66, 20.33], [1.01, 1.26, 20.31], [5.7, 0.94, 20.42], [7.92, 1.36, 20.39], [1.75, 5.75, 20.42], [5.17, 7.89, 20.55], [7.04, 3.54, 20.6], [3.95, 5.18, 20.64], [-1.75, 7.81, 20.62], [0.9, 4.37, 22.03], [4.44, 0.13, 22.1], [3.83, 2.39, 22.09], [6.91, 6.26, 22.22], [1.56, 2.19, 22.29], [4.61, 6.55, 22.3], [2.35, 6.89, 22.43], [8.58, 1.96, 22.5], [-1.33, 4.24, 22.48], [2.23, 0.02, 22.64], [1.71, 5.32, 23.93], [5.29, 7.82, 24.11], [5.27, 0.84, 24.2], [4.04, 5.28, 24.11], [4.49, 3.09, 24.11], [-1.73, 7.4, 24.04], [6.76, 3.39, 24.18], [2.13, 3.08, 24.35], [-0.57, 5.47, 24.3], [7.5, 1.17, 24.2], [1.62, 2.3, 37.52], [1.62, 5.59, 37.69], [3.17, 4.49, 35.01], [0.08, 3.4, 34.92], [1.63, 2.3, 32.28], [1.63, 5.59, 32.28], [3.14, 4.51, 29.69], [0.04, 3.43, 29.24], [1.67, 2.37, 26.34], [1.57, 5.72, 27.2], [4.72, 0.12, 37.52], [4.72, 3.4, 37.69], [6.27, 2.3, 35.01], [3.18, 1.21, 34.92], [4.72, 0.12, 32.28], [4.72, 3.4, 32.28], [6.29, 2.29, 29.74], [3.2, 1.22, 29.3], [4.73, 0.16, 26.25], [4.73, 3.33, 27.31], [-1.47, 4.49, 37.52], [-1.47, 7.77, 37.69], [0.08, 6.68, 35.01], [6.27, 5.59, 34.92], [-1.47, 4.49, 32.28], [-1.47, 7.77, 32.28], [0.07, 6.7, 29.74], [6.26, 5.58, 29.16], [7.73, 4.37, 25.98], [-1.51, 7.79, 27.2], [4.72, 6.68, 37.52], [7.81, 1.21, 37.69], [0.08, 0.12, 35.01], [3.18, 7.77, 34.92], [4.72, 6.68, 32.28], [7.82, 1.21, 32.28], [0.12, 0.12, 29.78], [3.21, 7.77, 29.22], [4.6, 6.55, 25.86], [7.93, 1.17, 27.27]], "relaxed_positions_A": [[0.88, 4.3, 7.11], [4.34, 0.21, 7.31], [3.85, 2.33, 7.18], [6.72, 5.98, 7.35], [1.56, 2.26, 7.49], [4.66, 6.6, 7.5], [2.48, 7.08, 7.39], [-0.64, 2.02, 7.69], [-1.24, 4.23, 7.65], [2.29, 0.02, 7.72], [1.75, 5.41, 8.81], [5.31, 7.93, 9.02], [5.32, 0.85, 9.1], [4.09, 5.29, 9.09], [4.47, 3.04, 9.19], [-1.75, 7.35, 9.1], [6.68, 3.42, 9.32], [2.13, 3.16, 9.39], [-0.47, 5.47, 9.33], [7.56, 1.28, 9.42], [-0.74, 8.64, 10.73], [4.43, 6.73, 10.86], [2.1, 6.54, 10.81], [-0.47, 2.34, 10.99], [-1.54, 4.38, 11.07], [4.63, 0.0, 11.08], [6.66, 6.42, 11.13], [4.1, 2.22, 11.31], [1.75, 2.04, 11.3], [6.93, 0.08, 11.39], [-1.35, 7.52, 12.67], [6.68, 3.27, 12.74], [4.1, 5.64, 12.76], [-0.49, 5.32, 12.84], [1.74, 5.74, 12.91], [7.93, 1.37, 12.91], [2.08, 3.5, 12.98], [0.86, 7.94, 13.06], [0.86, 0.82, 13.08], [4.45, 3.42, 13.15], [3.95, 8.74, 14.48], [7.54, 4.51, 14.57], [-2.35, 6.8, 14.58], [3.83, 1.87, 14.71], [4.64, 6.56, 14.8], [1.55, 2.19, 14.8], [-0.74, 2.5, 14.9], [2.35, 6.32, 15.03], [1.74, 8.61, 15.04], [5.33, 4.38, 15.12], [7.93, 0.96, 16.46], [2.24, 3.55, 16.53], [-0.86, 5.19, 16.54], [1.01, 0.88, 16.63], [-1.74, 7.38, 16.7], [4.45, 3.01, 16.7], [0.49, 7.81, 16.77], [5.18, 7.49, 16.85], [5.7, 1.11, 16.86], [1.35, 5.61, 16.94], [5.45, 4.3, 18.27], [1.35, 2.32, 18.36], [8.27, 2.14, 18.37], [2.6, 6.7, 18.5], [4.64, 0.0, 18.59], [-1.55, 4.38, 18.59], [3.58, 2.05, 18.69], [-2.08, 6.61, 18.82], [4.83, 6.43, 18.83], [0.74, 4.45, 18.91], [4.83, 3.13, 20.25], [0.5, 7.66, 20.34], [1.02, 1.27, 20.34], [5.69, 0.94, 20.43], [7.93, 1.35, 20.47], [1.74, 5.75, 20.49], [5.18, 7.87, 20.56], [7.04, 3.55, 20.62], [3.94, 5.19, 20.65], [-1.74, 7.81, 20.7], [0.88, 4.37, 22.11], [4.46, 0.13, 22.2], [3.86, 2.41, 22.18], [6.93, 6.27, 22.28], [1.57, 2.18, 22.42], [4.61, 6.55, 22.39], [2.34, 6.87, 22.48], [8.57, 1.93, 22.57], [-1.35, 4.23, 22.59], [2.24, -0.0, 22.68], [1.68, 5.33, 24.07], [5.31, 7.77, 24.24], [5.22, 0.84, 24.35], [4.01, 5.31, 24.23], [4.51, 3.11, 24.26], [-1.71, 7.4, 24.19], [6.79, 3.37, 24.3], [2.11, 3.09, 24.47], [-0.61, 5.44, 24.42], [7.49, 1.11, 24.31], [1.69, 2.41, 37.54], [1.69, 5.7, 37.71], [3.24, 4.6, 35.03], [0.15, 3.51, 34.94], [1.69, 2.41, 32.31], [1.69, 5.69, 32.31], [3.17, 4.58, 29.81], [0.07, 3.49, 29.31], [1.67, 2.38, 26.42], [1.58, 5.74, 27.31], [4.78, 0.22, 37.54], [4.78, 3.51, 37.71], [6.33, 2.41, 35.03], [3.24, 1.32, 34.94], [4.79, 0.23, 32.31], [4.79, 3.51, 32.31], [6.34, 2.37, 29.84], [3.23, 1.28, 29.39], [4.7, 0.18, 26.34], [4.71, 3.36, 27.42], [-1.41, 4.6, 37.54], [-1.41, 7.88, 37.71], [0.14, 6.79, 35.03], [6.33, 5.7, 34.94], [-1.4, 4.6, 32.31], [-1.4, 7.88, 32.31], [0.12, 6.78, 29.85], [6.28, 5.65, 29.25], [7.72, 4.36, 26.07], [-1.48, 7.85, 27.32], [4.78, 6.79, 37.54], [7.87, 1.32, 37.71], [0.14, 0.23, 35.03], [3.24, 7.88, 34.94], [4.79, 6.79, 32.31], [7.88, 1.32, 32.31], [0.17, 0.21, 29.89], [3.25, 7.82, 29.3], [4.6, 6.54, 25.96], [7.93, 1.19, 27.37]], "largest_force_eV_per_A": 0.042}, "run_times": ["structure search with the learned potential PET-MAD and D3 (140 atoms): 209 s on 16 vCPUs (Intel Xeon).", "r²SCAN+rVV10 potentials and edges of a bulk crystal in our DFT code (40 atoms): 15 s on 16 vCPUs (AMD EPYC).", "HSE06 band edges of a bulk crystal in our DFT code (40 atoms): 206 s on 60 vCPUs (AMD EPYC).", "r²SCAN+rVV10 relaxation of a slab in our DFT code, 4 runs (100 to 140 atoms): 216 to 2,236 s each on 16 vCPUs (AMD EPYC, Intel Xeon).", "r²SCAN+rVV10 single point of a slab in our DFT code, 4 runs (100 to 140 atoms): 234 to 2,237 s each on 16 vCPUs (AMD EPYC).", "r²SCAN+rVV10 relaxation of a slab in our DFT code (40 atoms): 47 s on 16 vCPUs (AMD EPYC).", "r²SCAN+rVV10 single point of a slab in our DFT code (40 atoms): 43 s on 16 vCPUs (AMD EPYC)."]}